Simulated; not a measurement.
{"formula": "Hf3Pt2Si3", "space_group": "Cmcm", "property": "Bader charges", "method": {"name": "r²SCAN, with Bader's analysis of the density", "program": "our DFT code", "known_error": "In our tests on over 100 crystals, our DFT code's and VASP's mean charges of an element differed by 0.01 e in the median, and by about 0.3 e at most, in perchlorates, where our DFT code's match a calculation with all the electrons."}, "notes": ["Sites are numbered by element in the order of the structure's list, and are given only where an element's atoms differ by 0.05 e or more.", "A Bader charge is not an oxidation state: in a salt it's usually smaller, and in an alloy it also counts how the atoms share the space.", "Our own script averages the atoms' charges, and gives any maximum of the density on a bond between two like atoms of a non-metal or metalloid to those atoms.", "Electrons between the atoms, as in an electride, count as an atom's unless the density has a maximum there.", "The values leave out spin–orbit coupling."], "values": {"mean_charges_e": {"Hf": 1.54, "Pt": -1.79, "Si": -0.34}, "charges_of_unlike_sites_e": {"Si1": -0.83, "Si2": -0.09}, "mean_basin_volumes_Å3": {"Hf": 14.2, "Pt": 21.8, "Si": 15.1}}, "structure": {"cell": {"a": 3.929, "b": 10.268, "c": 13.025}, "sites": [["Hf", "4c", 0, 0.1373, 0.25], ["Hf", "8f", 0, 0.4351, 0.1218], ["Pt", "8f", 0, 0.2772, 0.5907], ["Si", "4c", 0, 0.8528, 0.25], ["Si", "8f", 0, 0.1012, 0.0408]], "relaxed_in": "r²SCAN", "starting_structure": "a guess, made by putting other elements into another crystal's structure, and relaxing or resizing it with learned potentials"}, "ground_state": {"method": "r²SCAN", "program": "our DFT code", "energy_above_hull_meV_per_atom": 34, "magnetic_order": "none"}, "run_times": {"this_property": ["Our DFT code, r²SCAN single point with Bader charges (16 atoms, 450 k-points): 50 s on 16 vCPUs (Intel Xeon)."]}}